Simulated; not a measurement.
{"formula": "Sr6PdZn5", "space_group": "Cmmm", "property": "plasma frequency and Fermi velocity", "method": {"name": "r²SCAN", "program": "The DFT code and BoltzTraP2 26.3.1", "known_error": "In our tests on 28 metals, its plasma frequencies missed the measured ones by 13% in the median and were mostly too high, most of all in the magnets Fe and FeSn, at 1.7 and 2.6 times the measured."}, "notes": ["The sums over the Fermi surface are at 300 K, without spin–orbit coupling. The plasma frequency is Drude's, unscreened. All electrons are taken to have one mean free path λ, which isn't calculated. Correlations that make electrons heavier are left out."], "caution": "Some of these results are doubtful; see the notes after them.", "values": {"plasma_frequency_eV": 3.97, "rms_fermi_velocity_1e5_m_per_s": 4.83, "resistivity_times_mean_free_path_1e-16_ohm_m2": 16.8, "lowest_plasma_frequency_eV": 3.65, "highest_plasma_frequency_eV": 4.25, "resistivity_times_mean_free_path_along_best_axis_1e-16_ohm_m2": 14.4, "resistivity_times_mean_free_path_along_worst_axis_1e-16_ohm_m2": 20.0}, "structure": {"cell": {"a": 5.446, "b": 16.339, "c": 7.694}, "sites": [["Sr", "4k", 0, 0, 0.2418], ["Sr", "8n", 0, 0.3369, 0.2467], ["Pd", "2b", 0.5, 0, 0], ["Zn", "2c", 0.5, 0, 0.5], ["Zn", "4i", 0, 0.1745, 0], ["Zn", "4j", 0, 0.1665, 0.5]], "relaxed_in": "r²SCAN", "starting_structure": "a guess, made by putting other elements into a known structure and scaling its cell"}, "ground_state": {"method": "r²SCAN", "program": "dft", "energy_above_hull_meV_per_atom": 78, "magnetic_order": "none"}, "notes_on_the_results": {"notes": ["The plasma frequency is 4.25 eV along c, 4.00 along a and 3.65 along b, with a root mean square of 3.97. On their own k-mesh, these sums have 0.74 states per eV and atom at the Fermi level.", "The resistivity times λ is 14.4 × 10⁻¹⁶ Ω m² along c, 16.7 along a and 20.0 along b, with a harmonic mean of 16.8.", "A check of the slopes at some points suggests that the interpolation makes the plasma frequency about 5% too low.", "The remaining notes are on the crystal's structure and ground state.", "The crystal's relaxation began in space group P2/m with 12 atoms in the primitive cell, and ended within 0.03 Å of the higher symmetry of space group Cmmm."]}, "run_times": {"this_property": ["r²SCAN single point with band energies, 17 runs (12 atoms, 144 k-points): from 14 s (bands at 70 k-points) to 84 s (bands at 1,845 k-points) on 16 vCPUs (AMD EPYC), summing to 15 min.", "BoltzTraP2, band interpolation and Boltzmann transport, 4 runs (12 atoms, 8 bands): from 5 s (70 irreducible k-points) to 11 s (1,262 irreducible k-points) on 4 vCPUs (AMD EPYC), summing to 27 s.", "BoltzTraP2, band interpolation and Boltzmann transport, 2 runs (12 atoms, 8 bands): 33 s (3,690 irreducible k-points) and 6.0 min (10,075 irreducible k-points) on 32 vCPUs (AMD EPYC).", "Together these used 7.6 vCPU-hours."]}}